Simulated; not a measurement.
{"material": "Pm-3m PbTiO₃(110) on F-43m BeS(110)", "family": "junctions of semiconductors and insulators", "design": {"substrate": "BeS", "film": "PbTiO3 Pm-3m", "fit": 1}, "method": "One abrupt interface between two stoichiometric slabs in vacuum, at 0 K, with the film strained to the substrate. The bulk runs that line the slabs up are on that build too, but HSE06's edges are from an earlier one, and keep the places that they have there against the middle of r²SCAN+rVV10's gap. Indices are on the axes of each space group's standard setting. Each crystal was relaxed beforehand in r²SCAN+rVV10 in VASP. The learned potential PET-MAD ranked its faces and endings, and with D3 chose the arrangement, and but for magnetic metals and some other magnets set the film's thinning and inner displacements and each slab's far face, which DFT at first holds as they are. On earlier builds of our DFT code (PAW, 480 eV, dipole correction), r²SCAN+rVV10 first relaxed up to 6 Å on each side of the interface, and the same atoms of each slab alone, for up to three pairs of endings. The reported pair is the one that then had the highest work of separation less the cost of its two cuts, which is the potential's less what the bare slabs gain in DFT. Our DFT code's own optimiser moved every atom of the film, in the joined cell and alone, and the substrate's outer layers in the joined cell. The bare substrate stayed as it was. Band edges are those of the unstrained bulk crystals in HSE06, plus any spin–orbit shift, lined up by the atoms' potentials in each slab's middle, and followed to the interface along any field there. The spin–orbit shifts of PbTiO₃ are HSE06's own, on that build. They're how far the whole zone's edges move, against the mean potential, when the coupling is turned on.", "check_against_measurements": {"summary": "The valence offsets were compared with published measurements on 103 pairs, whatever face was measured, and the conduction offsets on 40, many of them derived from measured gaps. They were 0.91 and 0.93 eV off (root mean square). Half of the valence offsets were within 0.38 eV, but 19 missed by over 1 eV, and the worst by 3.9 eV. Sorted afterwards, those with a face that is said to be made neutral by a partly filled plane, or with a warning of a field, did no better than predicting no change, and those with a gap of over 6 eV were about 1.2 eV off. The work and the dipole are unchecked. About a fifth of the library was added after this comparison: most of its magnets, ordered alloys and semimetals, every crystal of over 24 atoms, and those with Pr, Nd or a noble gas.", "properties": {"valence offset": {"bar": "missed, with a mean error in a change of 0.92 eV, against a bar of 0.35 and 1.76 for predicting no change", "least_change_taken_as_resolved": "0.95 eV"}, "conduction offset": {"bar": "missed, with a mean error in a change of 0.70 eV, against a bar of 0.35 and 1.42 for predicting no change", "least_change_taken_as_resolved": "0.95 eV"}}}, "known_limit": "Our DFT code often warns that a k-mesh, which is shifted off Γ, lacks the crystal's symmetry. For 107 bulk crystals with that warning, the HSE06 gaps were within 0.1 eV of VASP's. Its effect on the slabs is untested.", "warnings": ["Nothing tests how far the two crystals would react in time, or whether this interface could be grown. Other faces, endings or oxygen contents can give very different values."], "caution": "Some of these results are doubtful; see the notes after them.", "substrate": {"formula": "BeS", "space_group": "F-43m", "lattice_lengths_A": [4.865, 4.865, 4.865], "face": "(110)", "cells_in_the_ending": 1, "outer_planes_before_relaxing": "BeS, BeS at 1.7 Å", "on_the_relaxed_bare_face": "each element's outermost atom lies at a depth of 0.0 Å for S and 0.5 Å for Be", "hse06_gap_eV": 4.08, "r2scan_rvv10_gap_without_spin_orbit_coupling_eV": 3.53, "spin_orbit_coupling_included": false, "bare_ionisation_energy_eV": 7.17, "bare_electron_affinity_eV": 3.09}, "film": {"formula": "PbTiO3", "space_group": "Pm-3m", "lattice_lengths_A": [3.93, 3.93, 3.93], "face": "(110)", "cells_in_the_ending": 1, "outer_planes_before_relaxing": "O, PbTiO at 1.4 Å, O₂ at 2.8 Å (the cut goes through a plane of O₂, and leaves it partly filled, with O)", "on_the_relaxed_bare_face": "each element's outermost atom lies at a depth of 0.0 Å for Pb, 0.4 Å for O and 1.7 Å for Ti", "note": "The lattice lengths are the unstrained crystal's, and the bare levels the strained film's.", "hse06_gap_eV": 2.69, "r2scan_rvv10_gap_without_spin_orbit_coupling_eV": 1.9, "spin_orbit_coupling_included": true, "bare_ionisation_energy_eV": null, "bare_electron_affinity_eV": null}, "fit": "3 cells of PbTiO₃(110) on 4 of BeS(110), with [1-11] along [1-10], in 66.9 Å² and 193 atoms; the film is strained by +1.1% and +1.1% in the plane, and started at −0.1% along its normal", "values": {"valence_offset_eV": -0.6, "conduction_offset_eV": -1.99, "work_of_separation_J_per_m2": 1.16, "shortest_distance_across_A": 1.56, "interface_dipole_eV": null, "alignment": "staggered (type II), with the lower conduction edge in PbTiO₃ and the higher valence edge in BeS"}, "standard_errors": {}, "definitions": {"valence_offset_eV": "The film's valence edge less the substrate's.", "conduction_offset_eV": "The film's conduction edge less the substrate's.", "work_of_separation_J_per_m2": "The energy to part the interface into two relaxed slabs, with the film still strained.", "shortest_distance_across_A": "The shortest distance between an atom of the substrate and one of the film.", "interface_dipole_eV": "How far joining raises the film's levels against the substrate's, from where a common vacuum level puts them."}, "search": ["the learned potential PET-MAD, with D3's dispersion, relaxed 32 placings, and has a work of separation of 1.19 J/m² for this one", "BeS ends, before relaxing and in one cell of its face, in BeS, BeS at 1.7 Å", "PbTiO₃ ends, before relaxing and in one cell of its face, in O, PbTiO at 1.4 Å, O₂ at 2.8 Å (the cut goes through a plane of O₂, and leaves it partly filled, with O)"], "other_endings": [], "bonding": "shortest distance across 1.56 Å (O–Be, the film's atom first); contacts within 1.17 times their covalent radii and 0.7 Å of both atoms' shortest: O–Be 4.5 per nm² at 1.56–1.59 Å, Pb–S 3.0 per nm² at 2.68–2.87 Å, Ti–S 1.5 per nm² at 2.84 Å", "structure": {"cell_A": [[6.88, 0.0, 0.0], [0.0, 9.729, 0.0], [0.0, 0.0, 51.2]], "symbols": "Be S Be S Be S Be S Be S Be S Be S Be S Be S Be S Be S Be S Be S Be S Be S Be S Be S Be S Be S Be S Be S Be S Be S Be S Be S Be S Be S Be S Be S Be S Be S Be S Be S Be S Be S Be S Be S Be S Be S Be S Be S Be S Be S Be S O Pb Ti O O O Pb Ti O O O Pb Ti O O O Pb Ti O O O Pb Ti O O O Pb Ti O O O Pb Ti O O O Pb Ti O O O Pb Ti O O O Pb Ti O O O Pb Ti O O O Pb Ti O O O Pb Ti O O O Pb Ti O O O Pb Ti O O O Pb Ti O O O Pb Ti O O O Pb Ti O O O Pb Ti O O O Pb Ti O O O Pb Ti O O", "substrate_atoms": 88, "positions_from_the_learned_potential_A": [[6.88, 9.39, 7.13], [1.72, 3.59, 6.64], [1.72, 2.43, 8.39], [0.0, 1.22, 8.45], [0.0, 9.73, 10.17], [1.72, 3.64, 10.14], [1.72, 2.43, 11.87], [0.0, 1.22, 11.87], [0.0, 0.0, 13.59], [1.72, 3.65, 13.59], [1.72, 2.43, 15.31], [0.0, 1.22, 15.31], [0.0, 0.0, 17.03], [1.72, 3.65, 17.03], [1.72, 2.43, 18.75], [0.0, 1.22, 18.75], [6.86, 0.01, 20.49], [1.71, 3.66, 20.45], [1.68, 2.41, 22.14], [6.85, 1.19, 22.29], [0.14, 9.47, 23.94], [1.59, 3.69, 23.84], [6.88, 4.53, 7.13], [1.72, 8.45, 6.64], [1.72, 7.3, 8.39], [0.0, 6.08, 8.45], [0.0, 4.86, 10.17], [1.72, 8.51, 10.14], [1.72, 7.3, 11.87], [0.0, 6.08, 11.87], [0.0, 4.86, 13.59], [1.72, 8.51, 13.59], [1.72, 7.3, 15.31], [0.0, 6.08, 15.31], [0.0, 4.86, 17.03], [1.72, 8.51, 17.03], [1.72, 7.3, 18.75], [0.0, 6.08, 18.75], [6.87, 4.87, 20.42], [1.71, 8.53, 20.41], [1.81, 7.22, 22.02], [6.86, 6.14, 22.13], [6.75, 4.6, 23.38], [1.89, 8.49, 23.57], [3.44, 9.39, 7.13], [5.16, 3.59, 6.64], [5.16, 2.43, 8.39], [3.44, 1.22, 8.45], [3.44, 9.73, 10.17], [5.16, 3.64, 10.14], [5.16, 2.43, 11.87], [3.44, 1.22, 11.87], [3.44, 0.0, 13.59], [5.16, 3.65, 13.59], [5.16, 2.43, 15.31], [3.44, 1.22, 15.31], [3.44, 0.0, 17.03], [5.16, 3.65, 17.03], [5.16, 2.43, 18.75], [3.44, 1.22, 18.75], [3.44, 0.01, 20.44], [5.19, 3.64, 20.47], [5.16, 2.45, 22.21], [3.45, 1.3, 22.11], [3.45, 0.21, 23.84], [5.08, 3.65, 24.04], [3.44, 4.53, 7.13], [5.16, 8.45, 6.64], [5.16, 7.3, 8.39], [3.44, 6.08, 8.45], [3.44, 4.86, 10.17], [5.16, 8.51, 10.14], [5.16, 7.3, 11.87], [3.44, 6.08, 11.87], [3.44, 4.86, 13.59], [5.16, 8.51, 13.59], [5.16, 7.3, 15.31], [3.44, 6.08, 15.31], [3.44, 4.86, 17.03], [5.16, 8.51, 17.03], [5.16, 7.3, 18.75], [3.44, 6.08, 18.75], [3.46, 4.84, 20.44], [5.14, 8.52, 20.51], [5.12, 7.33, 22.25], [3.48, 6.02, 22.16], [3.29, 4.99, 23.97], [5.14, 8.45, 24.1], [0.19, 9.03, 44.56], [2.24, 8.09, 44.08], [6.24, 8.51, 42.92], [5.16, 0.37, 43.1], [4.97, 7.5, 41.99], [0.45, 9.17, 41.68], [5.17, 0.59, 40.25], [3.97, 7.01, 40.45], [2.82, 8.39, 40.37], [0.57, 9.21, 39.06], [5.17, 7.59, 39.06], [2.66, 8.64, 37.54], [6.17, 8.56, 37.57], [5.14, 0.32, 37.68], [5.16, 7.59, 36.28], [0.58, 9.21, 36.28], [4.96, 0.54, 34.76], [3.88, 6.94, 34.79], [2.85, 8.43, 34.9], [0.57, 9.21, 33.51], [5.17, 7.59, 33.51], [2.66, 8.64, 31.98], [6.17, 8.56, 32.02], [5.14, 0.32, 32.12], [5.19, 7.6, 30.63], [0.58, 9.19, 30.72], [5.07, 0.64, 29.31], [3.94, 7.01, 29.27], [2.83, 8.42, 29.34], [0.47, 9.1, 28.05], [5.1, 7.52, 27.77], [2.55, 8.42, 26.11], [6.19, 8.79, 26.6], [5.1, 0.42, 26.81], [0.47, 0.03, 25.47], [2.49, 5.78, 44.56], [4.53, 4.84, 44.08], [1.65, 5.26, 42.92], [0.57, 6.86, 43.1], [0.38, 4.26, 41.99], [2.74, 5.93, 41.68], [0.59, 7.07, 40.25], [6.26, 3.77, 40.45], [5.11, 5.15, 40.37], [2.86, 5.96, 39.06], [0.58, 4.35, 39.06], [4.96, 5.4, 37.54], [1.59, 5.32, 37.57], [0.56, 6.81, 37.68], [0.57, 4.34, 36.28], [2.88, 5.97, 36.28], [0.37, 7.02, 34.76], [6.17, 3.69, 34.79], [5.14, 5.19, 34.9], [2.86, 5.96, 33.51], [0.58, 4.35, 33.51], [4.96, 5.4, 31.98], [1.59, 5.32, 32.02], [0.56, 6.81, 32.12], [0.59, 4.34, 30.66], [2.9, 5.97, 30.71], [0.45, 7.04, 29.26], [6.24, 3.7, 29.14], [5.12, 5.18, 29.27], [2.81, 5.96, 28.0], [0.48, 4.37, 27.81], [5.26, 5.49, 26.57], [1.86, 5.34, 26.6], [0.59, 6.71, 26.38], [3.09, 5.82, 25.28], [4.78, 2.54, 44.56], [6.82, 1.6, 44.08], [3.94, 2.02, 42.92], [2.86, 3.61, 43.1], [2.68, 1.02, 41.99], [5.03, 2.69, 41.68], [2.88, 3.83, 40.25], [1.67, 0.52, 40.45], [0.52, 1.9, 40.37], [5.16, 2.72, 39.06], [2.88, 1.1, 39.06], [0.37, 2.16, 37.54], [3.88, 2.07, 37.57], [2.85, 3.56, 37.68], [2.86, 1.1, 36.28], [5.17, 2.73, 36.28], [2.66, 3.78, 34.76], [1.59, 0.45, 34.79], [0.56, 1.94, 34.9], [5.16, 2.72, 33.51], [2.88, 1.1, 33.51], [0.37, 2.16, 31.98], [3.88, 2.07, 32.02], [2.85, 3.56, 32.12], [2.81, 1.12, 30.68], [5.13, 2.72, 30.69], [2.81, 3.81, 29.33], [1.58, 0.46, 29.27], [0.46, 1.89, 29.3], [5.06, 2.79, 27.91], [2.71, 1.09, 27.9], [0.53, 2.28, 26.03], [3.74, 1.93, 26.64], [2.71, 3.49, 26.64], [3.19, 1.06, 25.14]], "relaxed_positions_A": [[6.88, 9.39, 7.13], [1.72, 3.59, 6.64], [1.72, 2.43, 8.39], [0.0, 1.22, 8.45], [0.0, 9.73, 10.17], [1.72, 3.64, 10.14], [1.72, 2.43, 11.87], [0.0, 1.22, 11.87], [0.0, 0.0, 13.59], [1.72, 3.65, 13.59], [1.72, 2.43, 15.31], [0.0, 1.22, 15.31], [0.0, 0.0, 17.03], [1.72, 3.65, 17.03], [1.72, 2.43, 18.75], [0.0, 1.22, 18.75], [6.86, 0.01, 20.51], [1.71, 3.65, 20.46], [1.68, 2.4, 22.16], [6.86, 1.18, 22.29], [0.15, 9.45, 24.0], [1.59, 3.66, 23.87], [6.88, 4.53, 7.13], [1.72, 8.45, 6.64], [1.72, 7.3, 8.39], [0.0, 6.08, 8.45], [0.0, 4.86, 10.17], [1.72, 8.51, 10.14], [1.72, 7.3, 11.87], [0.0, 6.08, 11.87], [0.0, 4.86, 13.59], [1.72, 8.51, 13.59], [1.72, 7.3, 15.31], [0.0, 6.08, 15.31], [0.0, 4.86, 17.03], [1.72, 8.51, 17.03], [1.72, 7.3, 18.75], [0.0, 6.08, 18.75], [6.87, 4.87, 20.43], [1.72, 8.52, 20.42], [1.81, 7.23, 22.06], [6.86, 6.12, 22.14], [6.76, 4.58, 23.41], [1.9, 8.47, 23.62], [3.44, 9.39, 7.13], [5.16, 3.59, 6.64], [5.16, 2.43, 8.39], [3.44, 1.22, 8.45], [3.44, 9.73, 10.17], [5.16, 3.64, 10.14], [5.16, 2.43, 11.87], [3.44, 1.22, 11.87], [3.44, 0.0, 13.59], [5.16, 3.65, 13.59], [5.16, 2.43, 15.31], [3.44, 1.22, 15.31], [3.44, 0.0, 17.03], [5.16, 3.65, 17.03], [5.16, 2.43, 18.75], [3.44, 1.22, 18.75], [3.44, 0.01, 20.46], [5.18, 3.64, 20.47], [5.16, 2.44, 22.23], [3.45, 1.29, 22.13], [3.46, 0.19, 23.87], [5.08, 3.65, 24.05], [3.44, 4.53, 7.13], [5.16, 8.45, 6.64], [5.16, 7.3, 8.39], [3.44, 6.08, 8.45], [3.44, 4.86, 10.17], [5.16, 8.51, 10.14], [5.16, 7.3, 11.87], [3.44, 6.08, 11.87], [3.44, 4.86, 13.59], [5.16, 8.51, 13.59], [5.16, 7.3, 15.31], [3.44, 6.08, 15.31], [3.44, 4.86, 17.03], [5.16, 8.51, 17.03], [5.16, 7.3, 18.75], [3.44, 6.08, 18.75], [3.46, 4.84, 20.46], [5.15, 8.51, 20.5], [5.12, 7.32, 22.27], [3.47, 6.02, 22.17], [3.27, 4.98, 24.01], [5.15, 8.45, 24.08], [0.32, 9.15, 44.43], [2.35, 8.21, 43.83], [6.24, 8.56, 42.94], [5.16, 0.41, 43.04], [4.88, 7.5, 42.09], [0.38, 9.17, 41.59], [5.25, 0.58, 40.25], [4.02, 7.03, 40.52], [2.76, 8.4, 40.41], [0.55, 9.25, 38.95], [5.14, 7.62, 39.13], [2.91, 8.75, 37.71], [6.32, 8.63, 37.61], [5.06, 0.3, 37.63], [5.06, 7.57, 36.3], [0.48, 9.19, 36.19], [5.19, 0.63, 34.85], [4.02, 7.01, 34.87], [2.78, 8.4, 34.86], [0.52, 9.2, 33.5], [5.11, 7.58, 33.45], [2.84, 8.76, 32.12], [6.28, 8.64, 32.12], [5.07, 0.31, 32.11], [5.18, 7.6, 30.66], [0.55, 9.21, 30.74], [5.15, 0.65, 29.35], [3.99, 7.05, 29.32], [2.81, 8.42, 29.38], [0.47, 9.1, 28.1], [5.05, 7.54, 27.78], [2.59, 8.48, 26.21], [6.23, 8.77, 26.68], [5.11, 0.4, 26.85], [0.48, 0.01, 25.52], [2.61, 5.91, 44.43], [4.64, 4.97, 43.83], [1.66, 5.32, 42.94], [0.57, 6.9, 43.04], [0.29, 4.25, 42.09], [2.67, 5.92, 41.6], [0.67, 7.07, 40.26], [6.31, 3.78, 40.53], [5.06, 5.16, 40.41], [2.84, 6.01, 38.96], [0.55, 4.38, 39.14], [5.2, 5.51, 37.72], [1.74, 5.38, 37.61], [0.47, 6.79, 37.64], [0.46, 4.34, 36.32], [2.76, 5.96, 36.19], [0.65, 7.1, 34.84], [6.3, 3.78, 34.88], [5.05, 5.16, 34.86], [2.8, 5.96, 33.49], [0.49, 4.36, 33.47], [5.25, 5.48, 32.06], [1.75, 5.38, 32.07], [0.5, 6.77, 32.08], [0.51, 4.34, 30.66], [2.87, 5.98, 30.71], [0.58, 7.07, 29.39], [6.32, 3.73, 29.2], [5.09, 5.17, 29.25], [2.79, 5.98, 28.03], [0.45, 4.36, 27.77], [5.27, 5.49, 26.64], [1.86, 5.37, 26.63], [0.57, 6.73, 26.42], [3.07, 5.82, 25.31], [4.9, 2.67, 44.43], [6.93, 1.73, 43.83], [3.95, 2.07, 42.94], [2.86, 3.65, 43.04], [2.59, 1.01, 42.09], [4.97, 2.68, 41.59], [2.96, 3.83, 40.26], [1.72, 0.54, 40.52], [0.47, 1.91, 40.41], [5.14, 2.76, 38.95], [2.85, 1.14, 39.14], [0.6, 2.27, 37.72], [4.02, 2.14, 37.61], [2.76, 3.55, 37.64], [2.76, 1.09, 36.32], [5.05, 2.71, 36.19], [2.92, 3.87, 34.83], [1.69, 0.54, 34.89], [0.47, 1.92, 34.87], [5.09, 2.73, 33.49], [2.8, 1.1, 33.49], [0.57, 2.3, 32.06], [3.99, 2.15, 32.1], [2.75, 3.55, 32.12], [2.77, 1.13, 30.72], [5.05, 2.76, 30.7], [3.0, 3.8, 29.33], [1.63, 0.5, 29.36], [0.43, 1.9, 29.33], [5.04, 2.77, 27.94], [2.67, 1.08, 27.9], [0.53, 2.27, 26.14], [3.75, 1.94, 26.68], [2.71, 3.48, 26.66], [3.22, 1.05, 25.16]], "largest_force_eV_per_A": 0.04}, "notes_on_the_results": {"warnings": ["In the slab of PbTiO₃, the elements' potentials have shifted from the bulk's by amounts that differ by 0.28 eV, and their mean places its edges.", "PbTiO₃'s bare levels, and so the dipole, are those of its partly filled plane, and may be far from a real surface's. So may the line-up, where the crystals hardly bond.", "The joined cell has rearranged, moving an atom of O in PbTiO₃ by 2.6 Å, and another search could end elsewhere.", "Alone, the slab of PbTiO₃ has rearranged, moving an atom of Pb by 2.0 Å. Its bare levels are that slab's, and the work is measured against it.", "In the joined cell, through much of the slab of PbTiO₃, some distances between neighbours have changed by about 0.3 Å beyond any strain, so it may no longer have the structure that is named.", "The film is thin, and has vacuum above it, so one under an electrode could keep more polarisation. Where the cell is wide enough, it may have lost its field by splitting into columns that are polarised in opposite directions, in a pattern that depends on the cell and can differ between the joined cell and the film alone. The comparison with measurements had nearly rigid films, and doesn't test a freed one.", "The comparison with measurements had no search of the whole zone, and took every spin–orbit shift from r²SCAN, so it doesn't test how the edges of PbTiO₃ are found here."], "why_null": "Values of bare_ionisation_energy_eV, bare_electron_affinity_eV and interface_dipole_eV that aren't known to be sound are left out."}, "run_times": ["structure search with the learned potential PET-MAD and D3 (193 atoms): 415 s on 16 vCPUs (Intel Xeon).", "r²SCAN+rVV10 potentials and edges of a bulk crystal in our DFT code, 2 runs (2 to 5 atoms): 4 to 7 s each on 16 vCPUs (AMD EPYC).", "HSE06 band edges of a bulk crystal in our DFT code, 2 runs (2 to 5 atoms): 5 to 6 s each on 16 vCPUs (AMD EPYC).", "r²SCAN+rVV10 relaxation of a slab in our DFT code, 3 runs (88 to 193 atoms): 35 to 563 s each on 16 vCPUs (Intel Xeon).", "r²SCAN+rVV10 single point of a slab in our DFT code, 3 runs (88 to 193 atoms): 32 to 246 s each on 16 vCPUs (Intel Xeon).", "r²SCAN+rVV10 single point of a slab in our DFT code, 2 runs (193 atoms): 106 to 185 s each on 16 vCPUs (AMD EPYC, Intel Xeon).", "r²SCAN+rVV10 single point of a slab in our DFT code, 3 runs (88 to 105 atoms): 55 to 354 s each on 8 vCPUs (Intel Xeon).", "potentials and band edges of a bulk crystal in our DFT code, in r²SCAN+rVV10, 2 runs (2 to 5 atoms): 3 to 7 s each on 16 vCPUs (AMD EPYC, Intel Xeon).", "r²SCAN+rVV10 relaxation of a slab in our DFT code, by its own optimiser, 2 runs (105 to 193 atoms): 109 to 594 s each on 32 vCPUs (Intel Xeon).", "HSE06 band edges of BeS, at listed points and over the zone, in our DFT code (2 atoms): 8 s on 16 vCPUs (AMD EPYC).", "HSE06 band edges of PbTiO₃, at listed points and over the zone, in our DFT code (5 atoms): 7 s on 16 vCPUs (AMD EPYC).", "HSE06 band edges of PbTiO₃ over the zone, without and with spin–orbit coupling, each started from r²SCAN, in our DFT code (5 atoms): 71 s on 16 vCPUs (Intel Xeon)."]}